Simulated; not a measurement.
{"formula": "CsAgAu2Se2", "space_group": "C2/m", "property": "band gap", "method": {"name": "HSE06, without phonons or spin–orbit coupling, but for the values that name the coupling", "program": "dft", "known_error": "In our tests on 80 compounds of Cu or Ag, HSE06 missed the measured gap by 0.35 eV on average, and was usually too narrow."}, "notes": ["The change that spin–orbit coupling makes to the gap is from HSE06 made self-consistent with it.", "Coordinates of k are in the reciprocal axes of the conventional cell."], "values": {"band_gap_eV": 2.16, "gap_type": "indirect", "valence_top_at": "zone-boundary point k = (0, 0, 0.5)", "conduction_bottom_at": "zone-boundary point k = (1, 0, 0)", "least_direct_gap_eV": 2.43, "least_direct_gap_at": "zone-boundary point k = (0, 0, 0.5)", "band_gap_with_spin_orbit_eV": 2.05, "least_direct_gap_with_spin_orbit_eV": 2.31}, "structure": {"cell": {"a": 10.28, "b": 6.399, "c": 5.425, "beta": 93.93}, "sites": [["Cs", "2a", 0, 0, 0], ["Ag", "2d", 0, 0.5, 0.5], ["Au", "4f", 0.25, 0.25, 0.5], ["Se", "4i", 0.3309, 0, 0.8157]], "relaxed_in": "r²SCAN+rVV10", "starting_structure": "a guess, made by putting other elements into another crystal's structure, and relaxing or resizing it with learned potentials"}, "ground_state": {"method": "r²SCAN+rVV10", "program": "dft", "energy_above_hull_meV_per_atom": 10, "band_gap_eV": 1.67, "band_gap_with_spin_orbit_eV": 1.55, "magnetic_order": "none"}, "run_times": {"this_property": ["HSE06 single point with band energies, 2 runs (6 atoms): 7 s (3×3×3 k-mesh, bands at 2 k-points) and 17 s (50 k-points, bands at 4 k-points) on 16 vCPUs (Intel Xeon).", "HSE06+SOC single point with band energies (6 atoms, 3×3×3 k-mesh, bands at 2 k-points): 1.8 min on 16 vCPUs (Intel Xeon).", "Together these used 35 vCPU-minutes."]}}